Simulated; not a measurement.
{"formula": "CoSc6Br10", "space_group": "P-1", "property": "magnetic ground state among collinear orders", "method": {"name": "r²SCAN+rVV10", "program": "dft", "known_error": "On insulators without a U in our tests, it told rightly whether a magnet has a net moment or is an antiferromagnet in 124 of 135, missed measured ordered moments by 0.4 μB on average, and gave an order to 9 of 22 that really have none. Its competing phases and elements may have used any of our builds. Put on one zero, their energies agreed within 0.13 meV per atom in nine of ten, but about one magnetic run in fifty ended in another state."}, "notes": ["The moments are spins alone, and a site's is that within a sphere whose radius is about 0.4 of its atom's shortest bond.", "A label such as Sc1 counts that element's sites, in the structure's order."], "caution": "Some of these results are doubtful; see the notes after them.", "structure": {"cell": {"a": 6.779, "b": 8.446, "c": 8.586, "alpha": 107.75, "beta": 97.11, "gamma": 104.74}, "sites": [["Co", "1a", 0, 0, 0], ["Sc", "2i", 0.0293, 0.719, 0.9169], ["Sc", "2i", 0.1169, 0.0423, 0.7519], ["Sc", "2i", 0.3601, 0.1317, 0.173], ["Br", "2i", 0.0881, 0.3706, 0.8214], ["Br", "2i", 0.2081, 0.7361, 0.6492], ["Br", "2i", 0.2631, 0.0895, 0.4623], ["Br", "2i", 0.3523, 0.4541, 0.2738], ["Br", "2i", 0.4523, 0.8153, 0.0908]], "relaxed_in": "r²SCAN+rVV10", "starting_structure": "a guess, made by putting other elements into another crystal's structure, and relaxing or resizing it with learned potentials"}, "values": {"magnetic_order": "antiferromagnetic", "kind_of_order_is_decided_in_this_method": false, "net_moment_μB_per_formula_unit": 0.0, "site_moments_μB": {"Co": [0.27, -0.27], "Sc1": [0.11, -0.11], "Sc2": [0.08, -0.08], "Sc3": [0.07, -0.07]}, "list_of_orders": [{"order": "the ground state's order (spins opposed in none of the Co–Co pairs at 6.78 Å, all at 8.45 Å and all at 8.59 Å)", "energy_meV_per_magnetic_atom": -0.8}, {"order": "spins opposed in none of the Co–Co pairs at 6.78 Å, none at 8.45 Å and all at 8.59 Å", "energy_meV_per_magnetic_atom": -0.4}, {"order": "spins opposed in none of the Co–Co pairs at 6.78 Å, all at 8.45 Å and none at 8.59 Å", "energy_meV_per_magnetic_atom": -0.4}, {"order": "spins opposed in all of the Co–Co pairs at 6.78 Å, all at 8.45 Å and all at 8.59 Å", "energy_meV_per_magnetic_atom": 0.0}, {"order": "parallel spins", "energy_meV_per_magnetic_atom": 0}]}, "ground_state": {"method": "r²SCAN+rVV10", "program": "dft", "energy_above_hull_meV_per_atom": 3}, "notes_on_the_results": {"notes": ["By their coarse meshes of k-points, the list's energies can be several meV off.", "The magnetic order is undecided, since the lowest states are too close to rank with confidence. One of them has a net moment of 1.0 μB per formula unit, and the values are for another. Spins are parallel out to 6.78 Å, and opposed in all of the Co–Co pairs at 8.45 Å and in all at 8.59 Å. The spins form alternating (0 1 −1) layers, 6.9 Å apart. With its spins parallel, the net moment is 1.00 μB per formula unit, which counts the spin outside the spheres too.", "This is the lowest state found from 13 collinear starts. The list's distances and energies, per Co, are from rougher runs with fewer k-points, on the structure relaxed from parallel spins. With the full k-points, and relaxed only where that promised a gain, this state lies 0.8 meV per Co below parallel spins. Relaxing this order promised next to no gain, so its structure is the one to which the parallel start relaxed. The gap depends on the order: in r²SCAN+rVV10 and on the same k-points, another state, with a net moment of 1.0 μB per formula unit, has a gap that is 0.09 eV narrower. The list leaves out further states, from +0.4 up.", "In r²SCAN+rVV10, a gap as narrow as this crystal's is often half the real one, or less."]}}